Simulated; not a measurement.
{"title": "Electromigration barriers: the Al interstitial in Al5Mo", "crystal": {"formula": "Al5Mo", "structure": "space group R-3c", "space group": "R-3c (167)", "r²SCAN conventional cell's edges in Å, and its angles": [4.904, 4.904, 26.212, 90.0, 90.0, 120.0]}, "method": "Plane-wave PAW DFT in our DFT code, in a periodic cell of 192 sites, at the perfect crystal's lattice at 0 K, with no spin–orbit coupling or zero-point energy. The learned potential PET-MAD proposed the starting structures, and gives none of the values. Structures and vibrations are r²SCAN's, without spin, with 0.25 eV of Gaussian smearing and k-points about 0.22 Å⁻¹ apart. Energies are single points on an interpolated mesh that is three times as fine, extrapolated from 0.15 eV of smearing to none, each with a search for lower electronic and magnetic states at 0.32 Å⁻¹. PBEsol and RPBE take those structures, scaled to their own volumes of the crystal. The smooth cutoff's middle is 450 eV in r²SCAN and 360 eV in the others. Each energy is corrected to zero pressure, by r²SCAN's stress and bulk modulus. The vibrations of the saddle of hop 2 were run separately, in 34 minutes on an H100, and aren't among its listed runs.", "lab_check": "This method missed its lab check. The main method differed from the measured values of 12 energies of vacancies' formation and migration by 12% on average; 5 elements' activation energies of self-diffusion by 3% on average; 5 elements' diffusion coefficients at high temperatures by a factor of 6.9 on average (all too low); 7 tracers' activation energies in compounds by 27% on average (5 too high); and 4 tracers' diffusion coefficients in compounds by a factor of 110 on average (all too low). Those are in Al, Co, Cu, Mo, MoSi2, Ni2Si, Ni3Al, NiAl, TiAl and W, and we found no firm value for Ru, Rh or Ir. Only the compounds' tracers were outside our limits. Compounds were taken as exactly stoichiometric, though a slight excess of one element can move their energies by more than these misses.", "our_tests": "In r²SCAN, in five or six crystals of high symmetry, cells of over twice the size moved 24 single defects' formation energies by 2% on average (0.13 eV at most), and 10 vacancies' barriers by 2% (0.08 eV). One of those cells' 9 searches for an interstitial missed its lowest form, by 0.2 eV. Denser k-points moved such energies by under 1% on average, and prefactors by up to threefold. A second search, on another potential, repeated 20 of 20 defects' barriers, and VASP's single points differed on 13 by under 1% on average (0.04 eV at most). A search can still miss a lower form or route. ", "about": "As this defect travels it carries 1 Al atom with it. A migration barrier is the highest saddle of the lowest route found on which the defect advances without end, over the lowest form that has the same atoms, which needn't lie on that route. How much it carries depends on its number too, so the activation energy adds its formation energy, with atoms taken from or given to the bulk. That is an effective energy at 300 °C, with the chemical potentials that the bulk's single defects set at the exact composition. Rates are from classical harmonic transition-state theory, with the forms in equilibrium with each other, and are poor for barriers under about 0.15 eV. All methods use r²SCAN's vibrations of all the free atoms, in which any mode under 1.0 THz counts as that, but for a saddle's unstable one. Diffusion is that of a walk on the listed hops. A hop with no prefactor of its own takes that of r²SCAN's limiting one, and a form with no vibrations of its own takes the entropy of r²SCAN's lowest. The walk's count of parallel paths can be threefold off. The temperatures stand for a working chip, an accelerated test and the hottest step in making its wiring, at zero pressure. The current's force isn't calculated here. Lengths are in Å, volumes in Å³, charges in e and moments in μB. Directions have three indices. Bader charges are rough, and are left out where the program found their basins unstable.", "search": {"about": "The potential tried the extra atom's hops, alone and in exchange with a neighbour. The defect could have at most two further misplaced atoms or empty sites, within about 5 Å. It sought no saddle over 7 eV. r²SCAN screened the likely hops by single points, and refined the lowest routes by climbing-image elastic bands.", "on the potential": {"forms": 5, "elastic bands": 248}, "in r²SCAN": {"single points": 19, "relaxations": 3, "elastic bands": 5}}, "effective formation energy of its lowest form, eV": {"r²SCAN": 4.65, "PBEsol": 4.49, "RPBE": 4.28, "spread": "0.36 eV, or 8% of their mean size"}, "supercell": [[9.8071, 5.6621, 8.7374], [-9.8071, 5.6621, 8.7374], [0.0, -11.3243, 8.7374]], "perfect crystal, in r²SCAN": {"Al": {}, "Mo": {}}, "forms, with energies over each method's lowest": [{"form": 1, "energy, eV": {"r²SCAN": 0.0, "PBEsol": 0.0, "RPBE": 0.0}, "in r²SCAN": {"parts": [{"part": "Al interstitial", "neighbours": {"Al": "1 at 2.31, 1 at 2.37, 1 at 2.43, 1 at 2.55, 1 at 2.57, 1 at 2.66", "Mo": "1 at 2.72, 1 at 2.78"}}], "dumbbell": "Al and Al share Al's site, 2.31 Å apart.", "other atoms far off any site, with that distance": [["Al", 1.18], ["Al", 0.64], ["Al", 0.64]], "structure": {"elements, in order": "Al161Mo32", "positions": [[-2.4603, -7.0962, 13.1651], [-1.6822, 2.8461, 10.9159], [-3.2014, 5.7545, 15.2835], [-2.4478, 4.2433, 8.6752], [-3.2596, 3.1092, 15.2904], [7.3378, -1.4227, 13.0442], [-1.5943, 5.6266, 10.9163], [-2.4325, 4.2847, 17.5429], [-0.8042, 4.2693, 15.2906], [-4.0442, 4.3031, 10.9061], [-4.9387, -2.8226, 13.1847], [-4.1283, 7.0637, 10.9179], [4.1443, 4.2449, 6.5463], [-4.8786, -2.8572, 17.3961], [4.0561, 1.4924, 6.5548], [4.9036, 2.8395, 13.0466], [-4.0015, -1.5084, 19.6763], [4.9109, 2.835, 8.7968], [6.5199, 2.8179, 6.5536], [3.3085, -8.4621, 10.9131], [-7.4986, 1.3846, 13.0516], [3.1332, -5.6963, 10.9748], [1.8535, -2.9492, 15.2859], [2.3998, -4.2613, 8.6612], [1.6167, -5.658, 15.2863], [2.4724, 7.0909, 13.0554], [3.3025, -2.9144, 10.8929], [2.4865, -4.2954, 17.5382], [4.1246, -4.339, 15.2709], [0.8348, -4.2158, 10.922], [2.451, -7.114, 13.1708], [3.2213, 2.8226, 10.9171], [1.7019, 5.6886, 15.2874], [2.4609, 4.223, 8.6827], [1.6813, 2.9363, 15.2976], [-7.359, -1.4125, 13.0589], [3.3083, 5.6087, 10.9279], [2.4613, 4.2769, 17.5401], [4.0843, 4.2245, 15.2898], [0.8563, 4.2812, 10.9181], [-0.0116, -0.009, 4.4315], [0.7286, -1.4281, 10.9509], [-0.58, 1.5639, 15.2905], [-0.0169, -0.0073, 8.7073], [-0.2661, -1.5724, 15.4914], [0.005, 0.0032, 21.7851], [0.8351, 1.3476, 10.943], [0.0384, 0.0402, 17.5657], [1.7655, 0.0221, 15.2542], [-1.6235, 0.0657, 10.9438], [0.013, -2.8829, 13.1827], [0.8009, 7.0423, 10.9561], [-0.7573, 9.9178, 15.2885], [0.045, -2.9714, 17.5298], [-0.8281, 7.1493, 15.2936], [-0.0592, -2.8253, 4.3055], [0.8499, -1.4679, 19.6623], [0.0012, 8.5175, 17.5256], [1.6186, 8.4656, 15.2905], [-1.5857, -2.7834, 19.6505], [-2.4821, 1.5263, 13.1712], [-1.6805, -0.0063, 19.6457], [6.5932, -2.8466, 15.283], [-2.3402, 1.4447, 17.4097], [6.5339, -5.6323, 15.2857], [-2.458, 1.4097, 4.315], [-1.5975, 2.7972, 19.6651], [7.3534, -4.2551, 17.5285], [8.9678, -4.2943, 15.2868], [5.7724, -4.2045, 10.8997], [-2.4286, -1.4129, 21.8924], [8.1068, 2.8382, 10.9156], [-3.2408, 0.0112, 6.5578], [7.3617, 4.2512, 8.6836], [-3.2992, -2.7816, 6.5597], [-2.4814, -1.6059, 12.8407], [-1.6094, -0.045, 2.1879], [-2.4792, -1.4167, 8.8085], [-0.9159, -1.4287, 6.5727], [5.7469, 4.2915, 10.9217], [-4.8888, 5.6882, 13.155], [5.653, -1.4343, 10.9006], [4.1682, 1.4279, 15.2887], [4.9171, 0.0181, 8.7006], [4.1086, -1.3859, 15.2851], [-4.908, -5.6663, 13.0476], [5.7374, 1.3697, 10.9264], [4.8951, -0.0106, 17.534], [6.5145, -0.0584, 15.2815], [3.2887, 0.034, 10.9218], [4.9059, -2.8495, 13.1364], [5.6694, 7.0768, 10.9182], [-5.6721, 4.2483, 6.5541], [4.9016, -2.8458, 17.412], [-5.7428, 1.4719, 6.555], [-4.8883, 2.8843, 13.0156], [-4.0662, -7.1281, 10.921], [-4.9033, 2.8369, 8.7959], [-3.2992, 2.788, 6.5568], [3.2928, -2.7839, 19.6467], [2.4612, 1.4367, 13.1429], [3.2095, -0.0037, 19.6486], [-8.121, -2.8382, 15.2933], [2.4671, 1.4414, 17.426], [-8.1953, -5.6193, 15.2894], [2.4468, 1.4029, 4.3096], [-6.5291, -2.8745, 10.9256], [-7.3567, -4.2527, 17.5335], [-5.7463, -4.2909, 15.2906], [0.8453, 1.4803, 19.6752], [2.4557, -1.4111, 21.8949], [-6.5996, 2.8331, 10.9186], [1.6494, 0.0337, 6.5585], [-7.3535, 4.2521, 8.686], [1.4238, -2.7011, 6.5577], [2.4522, -1.4441, 13.04], [-6.5115, 5.6087, 10.9323], [2.427, -1.4297, 8.8034], [4.04, -1.2921, 6.5891], [0.8462, -1.3714, 2.1968], [0.0133, 5.6849, 13.1613], [0.7666, 4.2638, 19.6648], [-0.8046, -4.2598, 6.5573], [0.0131, 5.6849, 17.4197], [-0.8527, -7.0471, 6.5539], [0.0006, -5.6915, 13.0459], [-9.012, 1.3837, 10.8877], [-0.026, -5.6763, 8.7978], [1.5783, -5.7134, 6.5401], [8.1832, 0.0508, 10.9254], [-0.0047, 2.8329, 21.9058], [0.7635, 1.4077, 2.1851], [-0.773, 4.231, 6.5524], [-0.012, -8.5099, 8.6786], [-0.8581, 1.4554, 6.5605], [0.0237, 2.8673, 13.038], [0.8139, -7.1522, 10.9222], [0.0027, 2.812, 8.7994], [1.5957, 2.7812, 6.562], [-1.6226, -8.4724, 10.9218], [7.3306, 1.4117, 13.1609], [-1.6975, -5.7021, 10.9215], [-3.1745, -2.8165, 15.2505], [-2.4828, -4.2654, 8.6729], [-3.301, -5.6208, 15.2879], [-2.4303, 7.1009, 13.0409], [-1.5964, -2.9653, 10.8691], [-2.4473, -4.2484, 17.5221], [-0.8336, -4.321, 15.3036], [-4.0791, -4.1968, 10.9304], [4.9046, 5.6701, 13.1599], [-4.2091, -1.3885, 10.9044], [-6.1306, 1.8128, 15.0905], [-4.9127, 0.0213, 8.6885], [-5.7561, -1.3267, 15.3304], [4.9163, -5.6866, 13.0349], [-4.0687, 1.3726, 10.9354], [-5.0544, -0.1208, 17.7405], [-4.1019, 0.7325, 15.6718], [-6.5212, 0.0661, 10.9304], [-2.2147, -0.3545, 14.9095], [-2.4658, -7.0908, 8.7339], [-2.4366, 4.2838, 13.0967], [-4.9116, -2.8273, 8.7426], [4.911, 2.8259, 4.3634], [-7.356, 1.4269, 8.7331], [2.4715, -4.2767, 13.092], [2.4074, -7.1007, 8.7511], [2.4625, 4.2555, 13.1007], [0.0006, -0.0043, 0.0031], [-0.054, -0.0231, 13.1956], [-0.0359, -2.8291, 8.7517], [0.0103, 8.4982, 13.1105], [-2.4591, 1.4113, 8.746], [7.3555, -4.2551, 13.0975], [-2.4017, -1.4088, 17.4118], [-2.4661, -1.4164, 4.3677], [-4.9025, 5.6602, 8.7382], [4.896, -0.0082, 13.1032], [4.9105, -2.8899, 8.6484], [-4.9075, 2.8295, 4.3656], [2.4486, 1.4048, 8.7404], [-7.3575, -4.2466, 13.1055], [2.4174, -1.426, 17.4312], [2.4598, -1.4502, 4.4119], [0.0139, 5.6273, 8.7436], [-0.0367, -5.6674, 4.3627], [0.0248, 2.8629, 17.4845], [-0.0043, 2.8125, 4.3722], [7.3576, 1.4289, 8.7428], [-2.4497, -4.2961, 13.0926], [4.91, 5.6489, 8.7384], [-4.9229, 0.0464, 13.1688]]}}}], "hops, with energies likewise": [{"hop": 1, "from form": 1, "to form": 1, "moves": ["Al goes 1.77 Å, from Al's site to Al's site", "Al goes 1.56 Å, from Al's site to off the sites", "Al goes 1.56 Å, from off the sites to Al's site", "Al goes 1.11 Å, from Al's site to off the sites", "Al goes 1.11 Å, from off the sites to Al's site"], "saddle, eV": {"r²SCAN": 0.29, "PBEsol": 0.25, "RPBE": 0.25}, "r²SCAN Vineyard prefactor from form 1, THz": 2.4}, {"hop": 2, "from form": 1, "to form": 1, "moves": ["Al goes 1.88 Å", "Al goes 1.22 Å, from Al's site to off the sites"], "saddle, eV": {"r²SCAN": 0.35, "PBEsol": 0.3, "RPBE": 0.3}, "r²SCAN Vineyard prefactor from form 1, THz": 5.6}, {"hop": 3, "from form": 1, "to form": 1, "moves": ["Al goes 2.1 Å, from Al's site to Al's site", "Al goes 2.03 Å, from Al's site to off the sites", "Al goes 1.67 Å, from off the sites to Al's site", "Al goes 1.21 Å, from Al's site to off the sites", "Al goes 1.17 Å, from off the sites to Al's site"], "saddle, eV": {"r²SCAN": 0.52, "PBEsol": 0.39, "RPBE": 0.37}, "r²SCAN Vineyard prefactor from form 1, THz": 1.7}, {"hop": 4, "from form": 1, "to form": 1, "moves": ["Al goes 2.26 Å, from off the sites to Al's site", "Al goes 2.11 Å along about ⟨2-11⟩, from Al's site to off the sites", "Al goes 1.18 Å, from Al's site to off the sites", "Al goes 1.18 Å, from off the sites to Al's site"], "saddle, eV": {"r²SCAN": 0.59, "PBEsol": 0.46, "RPBE": 0.43}, "r²SCAN Vineyard prefactor from form 1, THz": 4.3}], "directions": {"in the basal plane": {"the hops in one period of r²SCAN's route, each in some orientation and sense": [1], "limiting hop": {"r²SCAN": 1, "PBEsol": 1, "RPBE": 1}, "migration barrier, eV": {"r²SCAN": 0.29, "PBEsol": 0.25, "RPBE": 0.25, "spread": "0.04 eV, or 16% of their mean size"}, "activation energy, with its formation, eV": {"r²SCAN": 4.94, "PBEsol": 4.74, "RPBE": 4.53, "spread": "0.41 eV, or 9% of their mean size"}, "r²SCAN migration volume": 0.8, "rates": {"r²SCAN unstable mode, i THz": 1.8, "r²SCAN Vineyard prefactor from form 1, in the fixed cell, THz": 2.4, "prefactor with thermal expansion, as used, THz": 3.1, "log10 of the passages over one such saddle each way, per second, over the number of defects in the lowest form": {"100 °C": {"r²SCAN": 8.5, "PBEsol": 9.1, "RPBE": 9.1, "spread": 0.6}, "300 °C": {"r²SCAN": 9.9, "PBEsol": 10.3, "RPBE": 10.3, "spread": 0.4}, "400 °C": {"r²SCAN": 10.3, "PBEsol": 10.6, "RPBE": 10.6, "spread": 0.3}}}, "log10 of the defect's own diffusion coefficient at 300 °C, in cm²/s": {"r²SCAN": -4.5, "PBEsol": -4.1, "RPBE": -4.1}, "limiting saddle, in r²SCAN": {"moving atoms": [{"element": "Al", "off the straight line": 0.28, "neighbours": {"Al": "2 at 2.34, 1 at 2.41, 2 at 2.54, 2 at 2.87, 1 at 2.89", "Mo": "2 at 2.77"}}, {"element": "Al", "off the straight line": 0.14, "neighbours": {"Al": "1 at 2.34, 1 at 2.40, 2 at 2.56, 1 at 2.67, 1 at 2.81", "Mo": "1 at 2.56, 1 at 2.66"}}, {"element": "Al", "off the straight line": 0.14, "neighbours": {"Al": "1 at 2.34, 1 at 2.40, 2 at 2.56, 1 at 2.67, 1 at 2.81", "Mo": "1 at 2.56, 1 at 2.66"}}, {"element": "Al", "off the straight line": 0.12, "neighbours": {"Al": "1 at 2.40, 1 at 2.54, 1 at 2.57, 1 at 2.63, 1 at 2.69, 1 at 2.77, 1 at 2.79, 1 at 3.02, 1 at 3.12", "Mo": "1 at 2.63, 1 at 2.88"}}, {"element": "Al", "off the straight line": 0.12, "neighbours": {"Al": "1 at 2.40, 1 at 2.54, 1 at 2.57, 1 at 2.63, 1 at 2.69, 1 at 2.77, 1 at 2.79, 1 at 3.02, 1 at 3.12", "Mo": "1 at 2.63, 1 at 2.88"}}], "structure": {"elements, in order": "Al161Mo32", "positions": [[-2.4632, -7.0794, 13.1632], [-1.6881, 2.8164, 10.941], [-3.2268, 5.6682, 15.2879], [-2.4475, 4.2357, 8.6804], [-3.3219, 2.9258, 15.2946], [7.352, -1.4176, 13.0423], [-1.6072, 5.6021, 10.9176], [-2.4518, 4.2426, 17.5387], [-0.8469, 4.2846, 15.3021], [-4.0568, 4.279, 10.9225], [-4.949, -2.8352, 13.1693], [-4.1401, 7.057, 10.9128], [4.1628, 4.1695, 6.549], [-4.9367, -2.8438, 17.4084], [4.0559, 1.4285, 6.5506], [4.9361, 2.8608, 13.0419], [-4.0666, -1.5042, 19.6433], [4.9274, 2.7996, 8.7936], [6.5252, 2.7575, 6.552], [3.2801, -8.4742, 10.9218], [-7.4123, 1.414, 13.1372], [3.1825, -5.6894, 10.9378], [2.5166, -3.1199, 15.3526], [2.4047, -4.2495, 8.6977], [1.6343, -5.6422, 15.2933], [2.4709, 7.0902, 13.0376], [3.2922, -2.8901, 10.932], [2.4663, -4.3559, 17.5877], [4.4424, -4.5404, 15.1863], [0.8339, -4.2144, 10.9269], [2.4574, -7.1129, 13.1726], [3.2434, 2.8337, 10.9035], [1.6976, 5.7092, 15.2799], [2.471, 4.205, 8.6743], [1.6483, 2.9978, 15.2893], [-7.3944, -1.4107, 13.0501], [3.3373, 5.5968, 10.9354], [2.4614, 4.2896, 17.5391], [4.0893, 4.2518, 15.2905], [0.8688, 4.2935, 10.9062], [-0.0031, 0.0021, 4.428], [0.7687, -1.4316, 10.9576], [-0.7012, 1.6385, 15.2549], [0.0027, -0.0035, 8.7057], [0.6207, -1.756, 15.2905], [-0.0045, -0.0115, 21.7714], [0.8494, 1.3558, 10.9374], [-0.0055, -0.0058, 17.4725], [1.8253, 0.3305, 15.2905], [-1.5936, 0.0429, 10.9568], [-0.0505, -2.8999, 13.121], [0.7668, 7.0626, 10.9289], [-0.7297, 9.8838, 15.2831], [-0.0342, -2.9093, 17.46], [-0.8338, 7.1278, 15.2872], [-0.0108, -2.8202, 4.3138], [0.8278, -1.4657, 19.6234], [0.015, 8.4893, 17.5298], [1.6269, 8.4589, 15.2798], [-1.6149, -2.8006, 19.6541], [-2.4755, 1.3654, 13.2205], [-1.6971, -0.0095, 19.6491], [6.6467, -2.8294, 15.2864], [-2.4271, 1.4051, 17.4065], [6.6808, -5.7318, 15.319], [-2.4482, 1.4181, 4.3098], [-1.6195, 2.7684, 19.6587], [7.3628, -4.2607, 17.5338], [8.9965, -4.2963, 15.2801], [5.736, -4.2204, 10.9218], [-2.4306, -1.4579, 21.8833], [8.1332, 2.8183, 10.9264], [-3.2108, 0.0147, 6.5588], [7.3826, 4.1965, 8.7064], [-3.2597, -2.753, 6.5637], [-2.5535, -1.4576, 12.9933], [-1.6058, -0.0485, 2.1839], [-2.4504, -1.3928, 8.806], [-0.843, -1.4394, 6.5638], [5.7721, 4.2801, 10.9204], [-4.9025, 5.645, 13.1579], [5.6591, -1.4339, 10.9223], [4.2239, 1.5108, 15.2917], [4.9016, -0.0178, 8.6917], [4.2213, -1.2036, 15.3261], [-4.912, -5.6668, 13.0413], [5.7489, 1.3586, 10.9233], [4.9212, 0.042, 17.5561], [6.5858, -0.0067, 15.2789], [3.2924, 0.0331, 10.9349], [4.8823, -2.815, 13.1745], [5.6751, 7.0823, 10.9036], [-5.669, 4.244, 6.5435], [4.8721, -2.8767, 17.3605], [-5.7371, 1.4733, 6.5474], [-4.9194, 2.8304, 13.0471], [-4.0721, -7.1315, 10.9026], [-4.903, 2.8354, 8.7963], [-3.2921, 2.791, 6.5531], [3.2859, -2.7742, 19.6242], [2.5011, 1.4955, 13.1099], [3.2013, -0.0021, 19.6436], [-8.146, -2.851, 15.2931], [2.4965, 1.4982, 17.4711], [-8.1909, -5.6327, 15.2812], [2.4455, 1.3963, 4.3115], [-6.5228, -2.8519, 10.9401], [-7.3686, -4.2617, 17.5321], [-5.757, -4.306, 15.2868], [0.8344, 1.4523, 19.6461], [2.4475, -1.415, 21.8753], [-6.5943, 2.8316, 10.9223], [1.6693, -0.0013, 6.5624], [-7.3518, 4.2449, 8.6782], [1.5693, -2.7678, 6.5605], [2.4496, -1.4233, 13.1085], [-6.5128, 5.6091, 10.924], [2.4441, -1.4253, 8.8096], [4.04, -1.4347, 6.5634], [0.8436, -1.3701, 2.1844], [0.0122, 5.6712, 13.1538], [0.754, 4.2424, 19.6578], [-0.7655, -4.236, 6.5564], [0.0108, 5.6719, 17.4251], [-0.8329, -7.0381, 6.5557], [0.0052, -5.6865, 13.0553], [-8.9811, 1.375, 10.9172], [-0.0243, -5.6718, 8.8025], [1.5774, -5.7101, 6.5542], [8.193, 0.0351, 10.9218], [-0.0143, 2.8204, 21.8893], [0.7588, 1.4108, 2.1822], [-0.7659, 4.2509, 6.5536], [-0.0153, -8.5009, 8.6857], [-0.8453, 1.459, 6.5627], [0.0277, 2.8673, 13.0249], [0.8264, -7.1347, 10.9308], [0.0003, 2.8214, 8.8022], [1.6013, 2.7699, 6.5568], [-1.6211, -8.4515, 10.9211], [7.3585, 1.4297, 13.1559], [-1.7, -5.6685, 10.9261], [-3.2514, -2.8214, 15.2878], [-2.4498, -4.2316, 8.6898], [-3.2908, -5.6156, 15.29], [-2.4479, 7.0517, 13.0411], [-1.6222, -2.8824, 10.9147], [-2.4753, -4.2544, 17.5257], [-0.8253, -4.2607, 15.2905], [-4.0713, -4.1786, 10.9374], [4.9253, 5.6811, 13.1577], [-4.1768, -1.3892, 10.9082], [-5.8524, 1.5042, 15.262], [-4.8979, 0.0282, 8.6859], [-5.8257, -1.388, 15.2946], [4.9328, -5.7663, 12.9838], [-4.0593, 1.3782, 10.9399], [-5.0082, -0.0268, 17.5972], [-3.7015, 0.1613, 15.3947], [-6.5346, 0.061, 10.9232], [-1.5083, -0.7958, 15.2285], [-2.4689, -7.0815, 8.7299], [-2.4465, 4.2297, 13.1137], [-4.8896, -2.8007, 8.7511], [4.9108, 2.7884, 4.3599], [-7.3547, 1.4247, 8.7349], [2.4944, -4.3122, 13.0832], [2.4113, -7.0928, 8.7462], [2.4712, 4.2738, 13.0924], [-0.0014, -0.0112, -0.0077], [0.0298, -0.0246, 13.2064], [-0.0114, -2.8292, 8.7485], [0.0074, 8.4842, 13.0951], [-2.4487, 1.4125, 8.7542], [7.3324, -4.2672, 13.1226], [-2.5297, -1.4114, 17.4979], [-2.4441, -1.4105, 4.3713], [-4.908, 5.6509, 8.7339], [4.9106, 0.0138, 13.1083], [4.8973, -2.8613, 8.721], [-4.9076, 2.8322, 4.352], [2.4545, 1.4017, 8.7401], [-7.3686, -4.2512, 13.1035], [2.4157, -1.4021, 17.3746], [2.4428, -1.4224, 4.3765], [0.001, 5.6388, 8.7402], [-0.0199, -5.6645, 4.3686], [0.0085, 2.844, 17.4726], [-0.0074, 2.8215, 4.3723], [7.3633, 1.3971, 8.7376], [-2.4724, -4.2574, 13.1034], [4.9477, 5.6054, 8.7462], [-4.9746, 0.0098, 13.0974]]}}}, "along c": {"the hops in one period of r²SCAN's route, each in some orientation and sense": [3, 3], "limiting hop": {"r²SCAN": 3, "PBEsol": 3, "RPBE": 3}, "migration barrier, eV": {"r²SCAN": 0.52, "PBEsol": 0.39, "RPBE": 0.37, "spread": "0.15 eV, or 35% of their mean size"}, "activation energy, with its formation, eV": {"r²SCAN": 5.16, "PBEsol": 4.88, "RPBE": 4.65, "spread": "0.51 eV, or 10% of their mean size"}, "r²SCAN migration volume": 3.5, "rates": {"r²SCAN unstable mode, i THz": 2.2, "r²SCAN Vineyard prefactor from form 1, in the fixed cell, THz": 1.7, "prefactor with thermal expansion, as used, THz": 5.3, "log10 of the passages over one such saddle each way, per second, over the number of defects in the lowest form": {"100 °C": {"r²SCAN": 5.7, "PBEsol": 7.4, "RPBE": 7.7, "spread": 2.0}, "300 °C": {"r²SCAN": 8.2, "PBEsol": 9.3, "RPBE": 9.5, "spread": 1.3}, "400 °C": {"r²SCAN": 8.8, "PBEsol": 9.8, "RPBE": 10.0, "spread": 1.2}}}, "log10 of the defect's own diffusion coefficient at 300 °C, in cm²/s": {"r²SCAN": -6.2, "PBEsol": -5.0, "RPBE": -4.8}, "limiting saddle, in r²SCAN": {"moving atoms": [{"element": "Al", "off the straight line": 0.36, "neighbours": {"Al": "1 at 2.30, 1 at 2.33, 1 at 2.41, 1 at 2.47, 1 at 2.63, 1 at 2.79", "Mo": "1 at 2.56, 1 at 2.84"}}, {"element": "Al", "off the straight line": 0.33, "neighbours": {"Al": "1 at 2.30, 2 at 2.47, 1 at 2.50, 1 at 2.72, 1 at 2.75, 1 at 2.95", "Mo": "1 at 2.47, 1 at 2.86"}}, {"element": "Al", "off the straight line": 0.19, "neighbours": {"Al": "1 at 2.33, 1 at 2.45, 1 at 2.49, 1 at 2.55, 1 at 2.74, 1 at 2.87", "Mo": "1 at 2.53, 1 at 2.73"}}, {"element": "Al", "off the straight line": 0.12, "neighbours": {"Al": "1 at 2.47, 2 at 2.60, 1 at 2.65, 1 at 2.76, 1 at 2.82, 1 at 2.88, 1 at 2.92, 1 at 2.96", "Mo": "1 at 2.72, 1 at 2.79"}}, {"element": "Al", "off the straight line": 0.12, "neighbours": {"Al": "1 at 2.45, 2 at 2.61, 1 at 2.66, 1 at 2.70, 1 at 2.77, 1 at 2.85, 1 at 2.90, 1 at 3.04", "Mo": "1 at 2.65, 1 at 2.85"}}], "structure": {"elements, in order": "Al161Mo32", "positions": [[-2.4403, -7.0886, 13.156], [-1.6835, 2.8255, 10.9195], [-3.1879, 5.71, 15.297], [-2.4396, 4.2328, 8.6735], [-3.1107, 3.0116, 15.3343], [7.3182, -1.449, 13.0514], [-1.5826, 5.6185, 10.9189], [-2.4341, 4.2772, 17.5562], [-0.7664, 4.2296, 15.2644], [-4.0262, 4.323, 10.8835], [-4.8657, -2.8623, 13.1748], [-4.1247, 7.0701, 10.9217], [4.1422, 4.252, 6.5482], [-4.8892, -2.8773, 17.4202], [4.0764, 1.4798, 6.5603], [4.8907, 2.837, 13.0477], [-4.0076, -1.5081, 19.7012], [4.9085, 2.8497, 8.7964], [6.5221, 2.8051, 6.557], [3.3108, -8.4445, 10.9099], [-7.6776, 0.7871, 12.6138], [3.209, -5.6528, 10.9024], [1.7158, -2.8527, 15.2816], [2.5297, -4.2131, 8.5126], [1.6192, -5.6248, 15.2783], [2.4627, 7.0799, 13.0412], [3.2901, -2.8852, 10.9001], [2.4674, -4.2567, 17.5233], [4.0712, -4.2988, 15.2816], [0.8739, -4.2165, 10.8766], [2.4635, -7.077, 13.1498], [3.2153, 2.8344, 10.9208], [1.6996, 5.6698, 15.2776], [2.4601, 4.2504, 8.6796], [1.6195, 2.8545, 15.2728], [-7.3111, -1.6505, 13.0495], [3.298, 5.6165, 10.9175], [2.4106, 4.1981, 17.4806], [4.0566, 4.1986, 15.2824], [0.849, 4.2855, 10.9169], [-0.0097, -0.0125, 4.4393], [0.7633, -1.4207, 10.9262], [-0.7166, 1.4018, 15.2947], [0.0022, 0.0012, 8.6766], [-0.7284, -1.4528, 15.306], [0.0091, -0.0095, 21.782], [0.8443, 1.3642, 10.9203], [0.0105, -0.02, 17.5348], [1.6375, -0.0588, 15.2755], [-1.5983, 0.0347, 10.9151], [0.0278, -2.8692, 13.1473], [0.7908, 7.0696, 10.9171], [-0.7672, 9.9226, 15.2773], [0.0251, -2.8699, 17.4303], [-0.8298, 7.1357, 15.2826], [0.0063, -2.8659, 4.308], [0.8518, -1.468, 19.6573], [-0.0167, 8.5514, 17.4777], [1.6172, 8.4497, 15.2893], [-1.5773, -2.8055, 19.6587], [-2.4271, 1.4075, 13.1712], [-1.6743, -0.0073, 19.653], [6.5873, -2.8484, 15.2924], [-2.4701, 1.3709, 17.3961], [6.5113, -5.6213, 15.2844], [-2.4503, 1.4197, 4.3058], [-1.6155, 2.7839, 19.648], [7.3575, -4.2495, 17.5339], [8.9646, -4.3004, 15.2948], [5.7538, -4.1935, 10.9313], [-2.4334, -1.4181, 21.9041], [8.0887, 2.8558, 10.9248], [-3.244, 0.0252, 6.5273], [7.3522, 4.2636, 8.6803], [-3.319, -2.7905, 6.5539], [-2.4017, -1.4797, 13.0177], [-1.6024, -0.0404, 2.1899], [-2.4718, -1.4266, 8.8006], [-0.9697, -1.4121, 6.5649], [5.7374, 4.3017, 10.9211], [-4.8877, 5.6982, 13.1675], [5.6606, -1.4068, 10.9313], [4.1413, 1.4068, 15.2902], [4.9277, 0.0363, 8.694], [4.071, -1.3782, 15.2881], [-4.8994, -5.6848, 13.045], [5.7275, 1.395, 10.9235], [4.9049, -0.0139, 17.5263], [6.5222, -0.0574, 15.2795], [3.2985, 0.0484, 10.9223], [4.8948, -2.8386, 13.1636], [5.6759, 7.0745, 10.9206], [-5.6745, 4.2367, 6.5578], [4.9091, -2.8375, 17.4144], [-5.7507, 1.463, 6.5517], [-4.6768, 2.9287, 12.9905], [-4.0491, -7.1334, 10.9185], [-4.921, 2.82, 8.8167], [-3.3018, 2.7898, 6.5582], [3.3047, -2.7978, 19.6516], [2.4552, 1.409, 13.1555], [3.2205, -0.0321, 19.6537], [-8.1293, -2.863, 15.3107], [2.4456, 1.3886, 17.4079], [-8.1925, -5.6398, 15.301], [2.4674, 1.4324, 4.3006], [-6.4969, -2.9543, 10.888], [-7.3517, -4.2615, 17.5419], [-5.7495, -4.3099, 15.2895], [0.8378, 1.4558, 19.6545], [2.4564, -1.4307, 21.9006], [-6.6102, 2.7218, 11.0218], [1.6981, 0.1022, 6.5472], [-7.3443, 4.2205, 8.7072], [1.3449, -2.5314, 6.6485], [2.4592, -1.4242, 13.0378], [-6.4942, 5.5868, 10.9281], [2.4647, -1.386, 8.812], [4.0953, -1.411, 6.6036], [0.8529, -1.3831, 2.1996], [0.0223, 5.6797, 13.1483], [0.7592, 4.2615, 19.6419], [-0.7838, -4.2504, 6.5456], [-0.0121, 5.645, 17.3842], [-0.8463, -7.0507, 6.5654], [0.0122, -5.6745, 13.0276], [-9.188, 1.403, 10.76], [0.0273, -5.6507, 8.7643], [1.6248, -5.7077, 6.4489], [8.1211, 0.0257, 10.9308], [-0.0325, 2.8069, 21.9021], [0.7756, 1.4039, 2.191], [-0.7603, 4.2432, 6.5431], [0.0029, -8.4985, 8.6836], [-0.8468, 1.4739, 6.5531], [0.0137, 2.8295, 13.0379], [0.8514, -7.129, 10.903], [0.0065, 2.8287, 8.7946], [1.6159, 2.8227, 6.5528], [-1.5985, -8.4567, 10.9175], [7.321, 1.424, 13.1608], [-1.6653, -5.6771, 10.9026], [-3.1884, -2.9001, 15.2995], [-2.4615, -4.2579, 8.6683], [-3.2916, -5.6485, 15.2829], [-2.4333, 7.0882, 13.0453], [-1.5991, -2.9119, 10.9123], [-2.4314, -4.2742, 17.5348], [-0.8275, -4.3175, 15.2843], [-4.0502, -4.2372, 10.9123], [4.8954, 5.6626, 13.1546], [-4.0949, -1.4607, 10.9453], [-6.6385, 2.0671, 14.2164], [-4.866, -0.0039, 8.632], [-5.7133, -1.3662, 15.3155], [4.9077, -5.67, 13.04], [-4.0537, 1.3303, 10.9149], [-4.8622, -0.1372, 17.6531], [-4.9424, 1.2527, 15.5866], [-6.3779, -0.1388, 10.735], [-3.0449, -0.2477, 15.2166], [-2.4525, -7.0887, 8.7344], [-2.413, 4.2697, 13.1034], [-4.9119, -2.8343, 8.7391], [4.9127, 2.8308, 4.3717], [-7.3678, 1.4002, 8.725], [2.4594, -4.254, 13.0849], [2.455, -7.07, 8.7159], [2.4514, 4.247, 13.1027], [0.0026, -0.0043, 0.0067], [-0.0106, -0.0118, 13.113], [-0.0496, -2.8172, 8.7704], [0.0137, 8.4895, 13.1031], [-2.4555, 1.4084, 8.7351], [7.3534, -4.2631, 13.1002], [-2.4145, -1.4645, 17.486], [-2.4739, -1.4091, 4.362], [-4.9011, 5.6526, 8.7323], [4.8915, 0.0011, 13.1058], [4.9497, -2.7776, 8.7841], [-4.9008, 2.8257, 4.3691], [2.456, 1.4325, 8.7414], [-7.3521, -4.2836, 13.1059], [2.4553, -1.4277, 17.466], [2.4579, -1.3737, 4.4121], [0.0119, 5.6509, 8.7305], [-0.1394, -5.7262, 4.3485], [-0.0072, 2.8167, 17.4618], [0.0099, 2.8271, 4.3655], [7.3692, 1.4388, 8.7455], [-2.4427, -4.2664, 13.0963], [4.9064, 5.6639, 8.7334], [-4.9686, 0.04, 13.1354]]}}}}, "for reference, copper's vacancy, calculated alike": {"migration barrier, eV": {"r²SCAN": 0.81, "PBEsol": 0.82, "RPBE": 0.69}, "activation energy, with its formation, eV": {"r²SCAN": 1.96, "PBEsol": 2.07, "RPBE": 1.68}}, "doubts": ["Some of these results are doubtful; see the notes after them."], "notes_on_the_results": {"doubts": ["The potential's search left paths untried or unsettled that might be lower along c."]}, "run_times": ["r²SCAN relaxation of the crystal, and its stresses in each functional, in our DFT code (12 atoms): 227 s on 16 vCPUs (AMD EPYC).", "r²SCAN relaxation in our DFT code (192 atoms): 8 s on one H200.", "r²SCAN single point, with a search for lower electronic states, in our DFT code (192 atoms): 25 s on one H200.", "PBEsol single point, with a search for lower electronic states, in our DFT code (192 atoms): 13 s on one H200.", "RPBE single point, with a search for lower electronic states, in our DFT code (192 atoms): 11 s on one H200.", "r²SCAN vibrations in our DFT code, 2 runs (192 atoms): 19 to 20 s each on one H200.", "search for forms and paths on a learned potential (193 atoms): 9,360 s on 16 vCPUs (AMD EPYC).", "r²SCAN single points on proposed structures in our DFT code, 4 runs (193 atoms): 84 to 697 s each on 16 vCPUs (Intel Xeon 6975P-C, Intel Xeon Platinum 8488C).", "r²SCAN relaxation in our DFT code, 2 runs (193 atoms): 82 to 128 s each on 16 vCPUs (AMD EPYC).", "r²SCAN climbing-image elastic band in our DFT code, 3 runs (193 atoms): 27 to 40 s each on one H100.", "r²SCAN climbing-image elastic band in our DFT code, 2 runs (193 atoms): 609 to 1,113 s each on 16 vCPUs (AMD EPYC, Intel Xeon).", "r²SCAN relaxation in our DFT code (193 atoms): 11 s on one H100.", "r²SCAN single point, with a search for lower electronic states, in our DFT code (193 atoms): 1,441 s on 16 vCPUs (Intel Xeon).", "PBEsol single point, with a search for lower electronic states, in our DFT code (193 atoms): 594 s on 16 vCPUs (Intel Xeon).", "RPBE single point, with a search for lower electronic states, in our DFT code (193 atoms): 122 s on 16 vCPUs (AMD EPYC).", "r²SCAN vibrations, for some of the atoms, in our DFT code, 23 runs (193 atoms): 3,902 to 15,189 s each on 16 vCPUs (AMD EPYC, AMD EPYC 9755, Intel Xeon, Intel Xeon 6975P-C, Intel Xeon Platinum 8488C).", "r²SCAN single point, with a search for lower electronic states, in our DFT code, 4 runs (193 atoms): 20 to 22 s each on one H100.", "PBEsol single point, with a search for lower electronic states, in our DFT code, 4 runs (193 atoms): 12 to 14 s each on one H100.", "RPBE single point, with a search for lower electronic states, in our DFT code, 4 runs (193 atoms): 12 to 16 s each on one H100.", "r²SCAN vibrations, for some of the atoms, in our DFT code, 17 runs (193 atoms): 158 to 176 s each on one H100."]}